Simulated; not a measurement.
{"formula": "Cm2Ni2Cu", "space_group": "Immm", "property": "magnetic ground state among collinear orders", "method": {"name": "r²SCAN", "program": "dft", "known_error": "On compounds of Ce, Yb and the actinides in our tests, it told rightly whether a magnet has a net moment or is an antiferromagnet in 29 of 41, and gave moments to 30 of 43 that have no magnetic order."}, "notes": ["The moments are spins alone, and a site's is that within a sphere whose radius is about 0.4 of its atom's shortest bond.", "The values with spin–orbit coupling rest on a further run, with no atom moved and the spins started along c. All the others leave it out.", "Nearly all the compounds of Cm from which the hull is built are copies of like elements' compounds, so a missing competing phase is likelier than usual.", "r²SCAN can choose the wrong magnetic order in a metal."], "caution": "Some of these results are doubtful; see the notes after them.", "structure": {"cell": {"a": 4.215, "b": 5.188, "c": 8.234}, "sites": [["Cm", "4i", 0, 0, 0.3029], ["Ni", "4g", 0, 0.2569, 0], ["Cu", "2b", 0, 0.5, 0.5]], "relaxed_in": "r²SCAN", "starting_structure": "a guess, made by putting other elements into another crystal's structure, with its cell estimated from like compounds, by learned potentials and a fit to DFT's volumes"}, "values": {"magnetic_order": "antiferromagnetic", "kind_of_order_is_decided_in_this_method": true, "net_moment_μB_per_formula_unit": 0.0, "site_moments_μB": {"Cm": [6.77, -6.77]}, "with_spin_orbit": {"sizes_of_spin_moments_μB": {"Cm": 6.59}}, "without_it_on_the_same_k_points": {"sizes_of_spin_moments_μB": {"Cm": 6.77}}, "list_of_orders": [{"order": "the ground state's order (spins opposed in all of the Cm–Cm pairs at 3.25 Å, half at 3.46 Å, all at 4.21 Å and none at 5.00 Å)", "energy_meV_per_magnetic_atom": -18.6}, {"order": "spins opposed in all of the Cm–Cm pairs at 3.25 Å, half at 3.46 Å, all at 4.21 Å and all at 5.00 Å", "energy_meV_per_magnetic_atom": -16.5}, {"order": "spins opposed in all of the Cm–Cm pairs at 3.25 Å, half at 3.46 Å, none at 4.21 Å and none at 5.00 Å", "energy_meV_per_magnetic_atom": -0.9}, {"order": "spins opposed in none of the Cm–Cm pairs at 3.25 Å, half at 3.46 Å, all at 4.21 Å and all at 5.00 Å", "energy_meV_per_magnetic_atom": -0.4}, {"order": "parallel spins", "energy_meV_per_magnetic_atom": 0}]}, "ground_state": {"method": "r²SCAN", "program": "dft", "energy_above_hull_meV_per_atom": 0}, "notes_on_the_results": {"notes": ["By their coarse meshes of k-points, the list's energies can be several meV off.", "Spins are opposed in all of the Cm–Cm pairs at 3.25 Å and in half at 3.45 Å. The spins form (101) layers 1.5 to 2.3 Å apart, two up and two down.", "This is the lowest state found from ten collinear starts. The list's distances and energies, per Cm, are from rougher runs with fewer k-points, on the structure relaxed from parallel spins. With the two compared states relaxed and with the full k-points, this state lies 18.2 meV per Cm below parallel spins. The list leaves out further states, from +3.4 up."]}}